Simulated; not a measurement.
{"series": "Selective deposition: MoO₂Cl₂ [dichlorodioxomolybdenum] on a layer of each inhibitor on bare cubic TaN(100), distorted", "what_changes": "the inhibitor", "about": "These values are gathered from the members' own records, and the series may have further members that aren't given here. A pair of members is compared in the methods that have both. The methods disagree on it if two put it in opposite orders, each by more than any stated margin, and it's otherwise too close to tell if one is within that margin. Signs are counted likewise. A percentage is null where the mean size is within the margin. Agreement between methods doesn't show that they're right.", "quantities": [{"quantity": "the whole precursor's adsorption energy on the full layer, in eV", "methods_and_checks": ["Plane-wave PAW DFT on slabs in the DFT code. Learned potentials proposed the structures, r²SCAN+rVV10 converged them, and any other method is a single point on those. Energies have no zero-point terms. Each member has the fastest of its searched reactions, by transition-state theory at 250 °C and 10 Pa, so the sort can change along the series. A product can fall back until its by-product leaves, or until a further step uses it up, which is assumed to take a second. An H atom that splits off an arriving molecule on a metal is assumed not to return. The layer is one packing in a small periodic cell, on an ideal slab, and a missing molecule repeats in every cell. A real layer has a range of gaps, and boundaries and dirt, and can spread aside to make room. A co-reactant can also change it, as by hydrolysing a silane's remaining ligands. So these numbers don't say whether a real film grows. No barrier in a layer has been checked against a measurement. Forty cases on layers were searched again, from another seed and with twice the effort. In r²SCAN+rVV10, 76 bound states moved by 0.06 eV on average (5% of the binding), and three were lower by 0.2 to 0.9 eV. 126 reactions' tops moved by 0.15 eV (13% of their mean distance from the gas's level): 12 were lower by 0.2 to 1.3 eV, and 14 higher by 0.2 to 1.0. So the fastest rate at 250 °C moved over a hundredfold on 17 of 75 faces. Both searches share their potentials and their rules for sites, and can miss the same path. These are calculated steps on ideal slabs, and no forecast of whether or where a film grows, even where the methods agree. A rule that we built on such steps called 22 of 50 published cases of selective deposition rightly (44%), where always saying “no selectivity” gets 25. Our TaN(100) has only three planes, which may be too few. "], "members": [{"member": "AcOH [acetic acid]", "note": "It's held by a transfer of charge, with no bond, and so this depends on its coverage.", "r²SCAN+rVV10": -1.09, "rev-vdW-DF2": -0.84, "optB88-vdW": -1.03}, {"member": "BuPO₃H₂ [butylphosphonic acid]", "note": "It's held by a transfer of charge, with no bond, and so this depends on its coverage.", "rev-vdW-DF2": -0.65, "optB88-vdW": -0.92}, {"member": "BuSH [butanethiol]", "r²SCAN+rVV10": -0.4, "rev-vdW-DF2": -0.4, "optB88-vdW": -0.53}, {"member": "EtOH [ethanol]", "r²SCAN+rVV10": -0.66, "rev-vdW-DF2": -0.56, "optB88-vdW": -0.75}, {"member": "Si(nPr)(OMe)₃ [trimethoxy(propyl)silane]", "r²SCAN+rVV10": -6.15, "rev-vdW-DF2": -5.41, "optB88-vdW": -5.65}, {"member": "SiMe₂(NMe₂)₂ [bis(dimethylamino)dimethylsilane]", "r²SCAN+rVV10": -5.42, "rev-vdW-DF2": -4.51, "optB88-vdW": -4.81}, {"member": "aniline", "note": "It's held by a transfer of charge, with no bond, and so this depends on its coverage.", "r²SCAN+rVV10": -1.49, "rev-vdW-DF2": -1.13, "optB88-vdW": -1.4}, {"member": "hexyne [3-hexyne]", "note": "It binds more strongly beyond a barrier to its entry. It's held by a transfer of charge, with no bond, and so this depends on its coverage.", "r²SCAN+rVV10": -0.76, "rev-vdW-DF2": -0.62, "optB88-vdW": -0.81}, {"member": "pyridine", "note": "It's held by a transfer of charge, with no bond, and so this depends on its coverage.", "r²SCAN+rVV10": -1.23, "rev-vdW-DF2": -1.03, "optB88-vdW": -1.21}]}, {"quantity": "the energy of the fastest reaction's top on the full layer, from the reactants, in eV"}, {"quantity": "the whole precursor's adsorption energy on the layer with one molecule missing, in eV", "methods_and_checks": ["Plane-wave PAW DFT on slabs in the DFT code. Learned potentials proposed the structures, r²SCAN+rVV10 converged them, and any other method is a single point on those. Energies have no zero-point terms. Each member has the fastest of its searched reactions, by transition-state theory at 250 °C and 10 Pa, so the sort can change along the series. A product can fall back until its by-product leaves, or until a further step uses it up, which is assumed to take a second. An H atom that splits off an arriving molecule on a metal is assumed not to return. The layer is one packing in a small periodic cell, on an ideal slab, and a missing molecule repeats in every cell. A real layer has a range of gaps, and boundaries and dirt, and can spread aside to make room. A co-reactant can also change it, as by hydrolysing a silane's remaining ligands. So these numbers don't say whether a real film grows. No barrier in a layer has been checked against a measurement. Forty cases on layers were searched again, from another seed and with twice the effort. In r²SCAN+rVV10, 76 bound states moved by 0.06 eV on average (5% of the binding), and three were lower by 0.2 to 0.9 eV. 126 reactions' tops moved by 0.15 eV (13% of their mean distance from the gas's level): 12 were lower by 0.2 to 1.3 eV, and 14 higher by 0.2 to 1.0. So the fastest rate at 250 °C moved over a hundredfold on 17 of 75 faces. Both searches share their potentials and their rules for sites, and can miss the same path. These are calculated steps on ideal slabs, and no forecast of whether or where a film grows, even where the methods agree. A rule that we built on such steps called 22 of 50 published cases of selective deposition rightly (44%), where always saying “no selectivity” gets 25. Our TaN(100) has only three planes, which may be too few. "], "members": [{"member": "AcOH [acetic acid]", "r²SCAN+rVV10": -4.27, "rev-vdW-DF2": -3.59, "optB88-vdW": -3.92}, {"member": "BuPO₃H₂ [butylphosphonic acid]", "note": "It binds more strongly beyond a barrier to its entry. It's held by a transfer of charge, with no bond, and so this depends on its coverage.", "r²SCAN+rVV10": -1.24, "rev-vdW-DF2": -1.06, "optB88-vdW": -1.35}, {"member": "Si(nPr)(OMe)₃ [trimethoxy(propyl)silane]", "r²SCAN+rVV10": -6.48, "rev-vdW-DF2": -5.7, "optB88-vdW": -5.9}, {"member": "SiMe₂(NMe₂)₂ [bis(dimethylamino)dimethylsilane]", "r²SCAN+rVV10": -6.79, "optB88-vdW": -6.18}, {"member": "aniline", "r²SCAN+rVV10": -6.05, "rev-vdW-DF2": -5.14, "optB88-vdW": -5.42}, {"member": "hexyne [3-hexyne]", "r²SCAN+rVV10": -5.32, "rev-vdW-DF2": -4.65, "optB88-vdW": -4.88}, {"member": "pyridine", "r²SCAN+rVV10": -3.65, "rev-vdW-DF2": -3.04, "optB88-vdW": -3.31}]}, {"quantity": "the energy of the fastest reaction's top on the layer with one molecule missing, from the reactants, in eV"}]}